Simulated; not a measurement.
{"material": "I4/mmm Ba₂ZrS₄(001) on Fm-3m PbSe(100)", "family": "junctions of semiconductors and insulators", "design": {"substrate": "PbSe", "film": "Ba2ZrS4", "fit": 1}, "method": "One abrupt interface between two stoichiometric slabs in vacuum, at 0 K, with the film strained to the substrate. Indices are on the axes of each space group's standard setting. Each crystal was relaxed beforehand in r²SCAN+rVV10 in VASP. The learned potential PET-MAD ranked its faces and endings, and with D3 chose the arrangement, and but for magnetic metals and some other magnets set the film's thinning and inner displacements and each slab's far face, which DFT holds as they are. r²SCAN+rVV10 in our DFT code (PAW, 480 eV, dipole correction) relaxed up to 6 Å on each side of the interface, and the same atoms of each slab alone, for up to three pairs of endings. The values are those of the pair with the highest work of separation less the cost of its two cuts, which is the potential's less what the bare slabs gain in DFT. Band edges are those of the unstrained bulk crystals in HSE06, plus any spin–orbit shift, lined up by the atoms' potentials in each slab's middle, and followed to the interface along any field there. The spin–orbit shifts of PbSe are HSE06's own, on that build. They're how far the whole zone's edges move, against the mean potential, when the coupling is turned on. The spin–orbit shifts of Ba₂ZrS₄ are from r²SCAN in VASP.", "check_against_measurements": {"summary": "The valence offsets were compared with published measurements on 103 pairs, whatever face was measured, and the conduction offsets on 40, many of them derived from measured gaps. They were 0.91 and 0.93 eV off (root mean square). Half of the valence offsets were within 0.38 eV, but 19 missed by over 1 eV, and the worst by 3.9 eV. Sorted afterwards, those with a face that is said to be made neutral by a partly filled plane, or with a warning of a field, did no better than predicting no change, and those with a gap of over 6 eV were about 1.2 eV off. The work and the dipole are unchecked. About a fifth of the library was added after this comparison: most of its magnets, ordered alloys and semimetals, every crystal of over 24 atoms, and those with Pr, Nd or a noble gas.", "properties": {"valence offset": {"bar": "missed, with a mean error in a change of 0.92 eV, against a bar of 0.35 and 1.76 for predicting no change", "least_change_taken_as_resolved": "0.95 eV"}, "conduction offset": {"bar": "missed, with a mean error in a change of 0.70 eV, against a bar of 0.35 and 1.42 for predicting no change", "least_change_taken_as_resolved": "0.95 eV"}}}, "known_limit": "Our DFT code often warns that a k-mesh, which is shifted off Γ, lacks the crystal's symmetry. For 107 bulk crystals with that warning, the HSE06 gaps were within 0.1 eV of VASP's. Its effect on the slabs is untested.", "warnings": ["Nothing tests how far the two crystals would react in time, or whether this interface could be grown. Other faces, endings or oxygen contents can give very different values."], "caution": "Some of these results are doubtful; see the notes after them.", "substrate": {"formula": "PbSe", "space_group": "Fm-3m", "lattice_lengths_A": [6.145, 6.145, 6.145], "face": "(100)", "cells_in_the_ending": 1, "outer_planes_before_relaxing": "PbSe, PbSe at 3.1 Å", "on_the_relaxed_bare_face": "each element's outermost atom lies at a depth of 0.0 Å for Se and 0.1 Å for Pb", "hse06_gap_eV": 0.15, "r2scan_rvv10_gap_without_spin_orbit_coupling_eV": 0.57, "spin_orbit_coupling_included": true, "bare_ionisation_energy_eV": 4.53, "bare_electron_affinity_eV": 4.37}, "film": {"formula": "Ba2ZrS4", "space_group": "I4/mmm", "lattice_lengths_A": [4.958, 4.958, 15.764], "face": "(001)", "cells_in_the_ending": 1, "outer_planes_before_relaxing": "S, Ba at 0.3 Å, ZrS₂ at 2.6 Å", "on_the_relaxed_bare_face": "each element's outermost atom lies at a depth of 0.0 Å for S, 0.3 Å for Ba and 2.6 Å for Zr", "note": "The lattice lengths are the unstrained crystal's, and the bare levels the strained film's.", "hse06_gap_eV": 1.36, "r2scan_rvv10_gap_without_spin_orbit_coupling_eV": 0.9, "spin_orbit_coupling_included": true, "bare_ionisation_energy_eV": 4.48, "bare_electron_affinity_eV": 3.12}, "fit": "4 cells of Ba₂ZrS₄(001) on 5 of PbSe(100), with [100] along [01-3], in 94.4 Å² and 164 atoms; the film is strained by −2.0% and −2.0% in the plane and +1.2% along its normal", "values": {"valence_offset_eV": -0.99, "conduction_offset_eV": 0.22, "work_of_separation_J_per_m2": 0.48, "shortest_distance_across_A": 3.03, "interface_dipole_eV": -1.03, "alignment": "straddling (type I), with the lower conduction edge in PbSe and the higher valence edge in PbSe"}, "standard_errors": {}, "definitions": {"valence_offset_eV": "The film's valence edge less the substrate's.", "conduction_offset_eV": "The film's conduction edge less the substrate's.", "work_of_separation_J_per_m2": "The energy to part the interface into two relaxed slabs, with the film still strained.", "shortest_distance_across_A": "The shortest distance between an atom of the substrate and one of the film.", "interface_dipole_eV": "How far joining raises the film's levels against the substrate's, from where a common vacuum level puts them."}, "search": ["the learned potential PET-MAD, with D3's dispersion, relaxed 32 placings, and has a work of separation of 0.50 J/m² for this one", "PbSe ends, before relaxing and in one cell of its face, in PbSe, PbSe at 3.1 Å", "Ba₂ZrS₄ ends, before relaxing and in one cell of its face, in S, Ba at 0.3 Å, ZrS₂ at 2.6 Å"], "other_endings": [], "bonding": "shortest distance across 3.03 Å (S–Pb, the film's atom first); contacts within 1.17 times their covalent radii and 0.7 Å of both atoms' shortest: Ba–Se 3.2 per nm² at 3.32–3.61 Å, Ba–Pb 2.1 per nm² at 3.58–3.89 Å", "structure": {"cell_A": [[4.345, 8.69, 0.0], [-8.69, 4.345, 0.0], [0.0, 0.0, 60.48]], "symbols": "Pb Se Pb Se Pb Se Pb Se Pb Se Pb Se Pb Se Pb Se Pb Se Pb Se Pb Se Pb Se Pb Se Pb Se Pb Se Pb Se Pb Se Pb Se Pb Se Pb Se Pb Se Pb Se Pb Se Pb Se Pb Se Pb Se Pb Se Pb Se Pb Se Pb Se Pb Se Pb Se Pb Se Pb Se Pb Se Pb Se Pb Se Pb Se Pb Se Pb Se S Ba Zr S S Ba S S Ba Zr S S Ba S S Ba Zr S S Ba S S Ba Zr S S Ba S S Ba Zr S S Ba S S Ba Zr S S Ba S S Ba Zr S S Ba S S Ba Zr S S Ba S S Ba Zr S S Ba S S Ba Zr S S Ba S S Ba Zr S S Ba S S Ba Zr S S Ba S", "substrate_atoms": 80, "positions_from_the_learned_potential_A": [[-2.18, 6.52, 7.44], [-4.35, 4.34, 7.42], [-4.35, 4.34, 10.32], [-2.18, 6.51, 10.33], [-2.17, 6.52, 13.53], [-4.35, 4.35, 13.53], [-4.35, 4.35, 16.6], [-2.17, 6.52, 16.6], [-2.17, 6.52, 19.67], [-4.35, 4.35, 19.67], [-4.35, 4.35, 22.74], [-2.17, 6.52, 22.74], [-2.08, 6.5, 25.93], [-4.3, 4.35, 25.87], [-3.95, 4.53, 29.08], [-2.1, 6.68, 28.87], [-2.18, 10.86, 7.44], [-4.35, 8.68, 7.42], [-4.35, 8.69, 10.32], [-2.18, 10.86, 10.33], [-2.17, 10.86, 13.53], [-4.35, 8.69, 13.53], [-4.35, 8.69, 16.6], [-2.17, 10.86, 16.6], [-2.17, 10.86, 19.67], [-4.35, 8.69, 19.67], [-4.35, 8.69, 22.74], [-2.17, 10.86, 22.74], [-2.15, 10.99, 25.9], [-4.35, 8.69, 25.81], [-4.43, 8.73, 28.53], [-2.28, 10.99, 28.85], [-6.52, 6.52, 7.44], [-4.35, 13.03, 7.42], [4.34, 8.69, 10.32], [-6.52, 6.51, 10.33], [-6.52, 6.52, 13.53], [0.0, 0.0, 13.53], [0.0, 0.0, 16.6], [-6.52, 6.52, 16.6], [-6.52, 6.52, 19.67], [0.0, 0.0, 19.67], [0.0, 0.0, 22.74], [-6.52, 6.52, 22.74], [-6.55, 6.39, 25.89], [4.29, 8.66, 25.89], [4.0, 8.37, 29.09], [-6.37, 6.37, 28.79], [2.17, 6.52, 7.44], [-0.0, 4.34, 7.42], [-0.0, 4.34, 10.32], [2.17, 6.51, 10.33], [2.17, 6.52, 13.53], [0.0, 4.35, 13.53], [0.0, 4.35, 16.6], [2.17, 6.52, 16.6], [2.17, 6.52, 19.67], [0.0, 4.35, 19.67], [0.0, 4.35, 22.74], [2.17, 6.52, 22.74], [2.03, 6.55, 25.87], [0.0, 4.28, 25.92], [0.25, 3.91, 29.06], [1.97, 6.42, 28.79], [-2.18, 2.17, 7.44], [-0.0, 8.68, 7.42], [-0.0, 8.69, 10.32], [-2.18, 2.17, 10.33], [-2.17, 2.17, 13.53], [0.0, 8.69, 13.53], [0.0, 8.69, 16.6], [-2.17, 2.17, 16.6], [-2.17, 2.17, 19.67], [0.0, 8.69, 19.67], [0.0, 8.69, 22.74], [-2.17, 2.17, 22.74], [-2.18, 2.16, 25.85], [-0.03, 8.73, 25.85], [-0.24, 9.0, 29.05], [-2.15, 2.13, 28.92], [-0.96, 9.53, 53.06], [-4.22, 8.45, 52.65], [-0.96, 9.54, 50.5], [-3.14, 10.62, 50.46], [-2.05, 7.36, 50.46], [-4.22, 8.45, 48.18], [1.21, 3.02, 47.86], [-4.22, 8.45, 45.09], [1.21, 3.02, 44.77], [-4.22, 8.45, 42.49], [-2.05, 7.37, 42.49], [-3.14, 10.63, 42.48], [-0.96, 9.54, 40.2], [-4.22, 8.45, 39.88], [-0.96, 9.54, 37.11], [-4.22, 8.45, 36.79], [1.21, 3.07, 34.49], [-5.12, 6.65, 34.42], [1.99, 5.4, 34.46], [-4.0, 8.25, 32.06], [1.08, 3.19, 31.89], [-3.13, 5.19, 53.06], [-6.39, 4.11, 52.65], [-3.13, 5.19, 50.5], [-5.31, 6.27, 50.46], [-4.22, 3.02, 50.46], [-6.39, 4.11, 48.18], [3.38, 7.36, 47.86], [-6.39, 4.11, 45.09], [3.38, 7.37, 44.77], [-6.39, 4.11, 42.49], [-4.22, 3.02, 42.49], [-5.31, 6.28, 42.48], [-3.13, 5.19, 40.2], [-6.39, 4.1, 39.88], [-3.13, 5.19, 37.11], [-6.39, 4.11, 36.79], [3.44, 7.38, 34.54], [-3.29, 10.22, 34.34], [-8.16, 5.03, 34.42], [-6.4, 3.94, 32.07], [3.47, 7.5, 31.87], [3.38, 7.36, 53.06], [0.13, 6.28, 52.65], [3.38, 7.37, 50.5], [1.21, 8.45, 50.46], [2.3, 5.19, 50.46], [0.12, 6.28, 48.18], [-3.13, 5.19, 47.86], [0.13, 6.28, 45.09], [-3.13, 5.2, 44.77], [0.12, 6.28, 42.49], [2.3, 5.19, 42.49], [1.21, 8.45, 42.48], [3.38, 7.37, 40.2], [0.12, 6.28, 39.88], [3.38, 7.36, 37.11], [0.13, 6.28, 36.79], [-3.16, 5.16, 34.54], [-1.13, 3.79, 34.55], [-1.68, 7.14, 34.31], [0.37, 6.41, 32.03], [-3.29, 5.03, 31.88], [1.21, 3.01, 53.06], [-2.05, 1.94, 52.65], [1.21, 3.02, 50.5], [-0.96, 4.1, 50.46], [0.13, 0.85, 50.46], [-2.05, 1.93, 48.18], [-0.96, 9.54, 47.86], [-2.05, 1.93, 45.09], [-0.96, 9.54, 44.77], [-2.05, 1.93, 42.49], [0.13, 0.85, 42.49], [-0.96, 4.11, 42.48], [1.21, 3.02, 40.2], [-2.05, 1.93, 39.88], [1.21, 3.02, 37.11], [-2.05, 1.94, 36.79], [-0.94, 9.48, 34.55], [1.4, 8.76, 34.48], [-4.58, 3.15, 34.47], [-2.03, 1.99, 32.22], [-0.81, 9.48, 31.86]], "relaxed_positions_A": [[-2.18, 6.52, 7.44], [-4.35, 4.34, 7.42], [-4.35, 4.34, 10.32], [-2.18, 6.51, 10.33], [-2.17, 6.52, 13.53], [-4.35, 4.35, 13.53], [-4.35, 4.35, 16.6], [-2.17, 6.52, 16.6], [-2.17, 6.52, 19.67], [-4.35, 4.35, 19.67], [-4.35, 4.35, 22.74], [-2.17, 6.52, 22.74], [-2.11, 6.53, 25.91], [-4.3, 4.37, 25.9], [-4.04, 4.51, 28.97], [-2.14, 6.68, 28.9], [-2.18, 10.86, 7.44], [-4.35, 8.68, 7.42], [-4.35, 8.69, 10.32], [-2.18, 10.86, 10.33], [-2.17, 10.86, 13.53], [-4.35, 8.69, 13.53], [-4.35, 8.69, 16.6], [-2.17, 10.86, 16.6], [-2.17, 10.86, 19.67], [-4.35, 8.69, 19.67], [-4.35, 8.69, 22.74], [-2.17, 10.86, 22.74], [-2.16, 10.97, 25.88], [-4.36, 8.71, 25.81], [-4.44, 8.75, 28.57], [-2.27, 10.98, 28.87], [-6.52, 6.52, 7.44], [-4.35, 13.03, 7.42], [4.34, 8.69, 10.32], [-6.52, 6.51, 10.33], [-6.52, 6.52, 13.53], [0.0, 0.0, 13.53], [0.0, 0.0, 16.6], [-6.52, 6.52, 16.6], [-6.52, 6.52, 19.67], [0.0, 0.0, 19.67], [0.0, 0.0, 22.74], [-6.52, 6.52, 22.74], [-6.54, 6.43, 25.87], [4.29, 8.67, 25.92], [4.08, 8.45, 28.97], [-6.41, 6.41, 28.79], [2.17, 6.52, 7.44], [-0.0, 4.34, 7.42], [-0.0, 4.34, 10.32], [2.17, 6.51, 10.33], [2.17, 6.52, 13.53], [0.0, 4.35, 13.53], [0.0, 4.35, 16.6], [2.17, 6.52, 16.6], [2.17, 6.52, 19.67], [0.0, 4.35, 19.67], [0.0, 4.35, 22.74], [2.17, 6.52, 22.74], [2.05, 6.55, 25.85], [-0.01, 4.3, 25.94], [0.19, 4.01, 28.94], [1.99, 6.47, 28.79], [-2.18, 2.17, 7.44], [-0.0, 8.68, 7.42], [-0.0, 8.69, 10.32], [-2.18, 2.17, 10.33], [-2.17, 2.17, 13.53], [0.0, 8.69, 13.53], [0.0, 8.69, 16.6], [-2.17, 2.17, 16.6], [-2.17, 2.17, 19.67], [0.0, 8.69, 19.67], [0.0, 8.69, 22.74], [-2.17, 2.17, 22.74], [-2.18, 2.17, 25.83], [-0.04, 8.74, 25.87], [-0.21, 8.94, 28.97], [-2.16, 2.17, 28.9], [-0.94, 9.52, 53.11], [-4.2, 8.44, 52.69], [-0.95, 9.53, 50.54], [-3.12, 10.61, 50.51], [-2.03, 7.35, 50.5], [-4.2, 8.44, 48.23], [1.23, 3.01, 47.91], [-4.2, 8.44, 45.14], [1.23, 3.01, 44.82], [-4.21, 8.44, 42.53], [-2.03, 7.36, 42.53], [-3.12, 10.61, 42.53], [-0.95, 9.53, 40.25], [-4.2, 8.44, 39.93], [-0.95, 9.53, 37.16], [-4.2, 8.44, 36.84], [1.24, 3.05, 34.48], [-5.09, 6.66, 34.47], [1.97, 5.4, 34.5], [-3.96, 8.22, 32.08], [1.11, 3.16, 31.92], [-3.12, 5.18, 53.11], [-6.37, 4.1, 52.69], [-3.12, 5.18, 50.54], [-5.29, 6.26, 50.51], [-4.2, 3.01, 50.5], [-6.38, 4.1, 48.23], [3.4, 7.35, 47.91], [-6.38, 4.09, 45.14], [3.4, 7.36, 44.82], [-6.38, 4.1, 42.53], [-4.2, 3.01, 42.53], [-5.29, 6.27, 42.53], [-3.12, 5.18, 40.25], [-6.38, 4.09, 39.93], [-3.12, 5.18, 37.16], [-6.38, 4.1, 36.84], [3.45, 7.36, 34.52], [-3.28, 10.18, 34.4], [-8.12, 5.01, 34.47], [-6.39, 3.94, 32.07], [3.47, 7.47, 31.91], [3.4, 7.35, 53.11], [0.14, 6.27, 52.69], [3.4, 7.35, 50.54], [1.22, 8.44, 50.51], [2.31, 5.18, 50.5], [0.14, 6.27, 48.23], [-3.12, 5.18, 47.91], [0.14, 6.27, 45.14], [-3.12, 5.18, 44.82], [0.14, 6.27, 42.53], [2.31, 5.18, 42.53], [1.23, 8.44, 42.53], [3.4, 7.35, 40.25], [0.14, 6.27, 39.93], [3.4, 7.35, 37.16], [0.14, 6.27, 36.84], [-3.14, 5.15, 34.53], [-1.13, 3.74, 34.57], [-1.63, 7.12, 34.37], [0.38, 6.37, 32.02], [-3.26, 5.02, 31.91], [1.23, 3.0, 53.11], [-2.03, 1.92, 52.69], [1.23, 3.01, 50.54], [-0.95, 4.09, 50.51], [0.14, 0.83, 50.5], [-2.03, 1.92, 48.23], [-0.95, 9.52, 47.91], [-2.03, 1.92, 45.14], [-0.95, 9.53, 44.82], [-2.03, 1.92, 42.53], [0.14, 0.84, 42.53], [-0.95, 4.1, 42.53], [1.23, 3.01, 40.25], [-2.03, 1.92, 39.93], [1.23, 3.01, 37.16], [-2.03, 1.92, 36.84], [-0.92, 9.48, 34.55], [1.44, 8.78, 34.53], [-4.59, 3.16, 34.52], [-2.02, 1.97, 32.21], [-0.8, 9.46, 31.89]], "largest_force_eV_per_A": 0.054}, "notes_on_the_results": {"warnings": ["Spin–orbit coupling may close or invert PbSe's gap, so its edges may be out by a few tenths of an eV.", "The comparison with measurements had no search of the whole zone, and took every spin–orbit shift from r²SCAN, so it doesn't test how the edges of PbSe are found here."]}, "run_times": ["structure search with the learned potential PET-MAD and D3 (164 atoms): 232 s on 16 vCPUs (AMD EPYC).", "r²SCAN+rVV10 potentials and edges of a bulk crystal in our DFT code, 2 runs (2 to 7 atoms): 4 to 7 s each on 16 vCPUs (AMD EPYC).", "HSE06 band edges of a bulk crystal in our DFT code, 2 runs (2 to 7 atoms): 6 to 10 s each on 16 vCPUs (AMD EPYC).", "r²SCAN+rVV10 relaxation of a slab in our DFT code, 3 runs (80 to 164 atoms): 63 to 634 s each on 16 vCPUs (AMD EPYC).", "r²SCAN+rVV10 single point of a slab in our DFT code, 3 runs (80 to 164 atoms): 29 to 215 s each on 16 vCPUs (AMD EPYC).", "HSE06 band edges of PbSe, at listed points and over the zone, in our DFT code (2 atoms): 9 s on 16 vCPUs (Intel Xeon).", "HSE06 band edges of PbSe over the zone, without and with spin–orbit coupling, each started from r²SCAN, in our DFT code (2 atoms): 41 s on 16 vCPUs (Intel Xeon).", "HSE06 band edges of Ba₂ZrS₄, at listed points and over the zone, in our DFT code (7 atoms): 15 s on 16 vCPUs (AMD EPYC)."]}